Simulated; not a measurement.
{"series": "Adsorption of AcOH on fluorinated crystalline oxides", "what_changes": "the oxide", "about": "These values are gathered from the members' own records, and the series may have further members that aren't given here. A pair of members is compared in the methods that have both. The methods disagree on it if two put it in opposite orders, each by more than any stated margin, and it's otherwise too close to tell if one is within that margin. Signs are counted likewise. A percentage is null where the mean size is within the margin. Agreement between methods doesn't show that they're right.", "quantities": [{"quantity": "adsorption energy, in eV", "methods_and_checks": ["Plane-wave PAW DFT, with one adsorbate in a periodic slab's cell. A learned potential proposed the poses, r²SCAN+rVV10 relaxed the best, and the other functionals took its lowest structure, which they relaxed again on metals and left as it was elsewhere, so another form may be lower in them. Each value is for the lowest structure found in which the adsorbate stays whole, counted from the clean slab and the free adsorbate, and is negative for binding. A member that reacted in every start, or in effect in its lowest structure, is missing. Reactions weren't searched for and no barrier was calculated, so a member with no remark on a lower product may be only metastable too. Members can also differ in their cell, as each one's coverage shows, and unlike surfaces in their slab's thickness and in how fully they're ended."], "members": [{"member": "fluorinated MgO(111), with 13.1 bridging F per nm²", "note": "1.1 per nm²; no bond to the surface; its class is unchecked against measurements", "r²SCAN+rVV10": -0.3, "rev-vdW-DF2": -0.23, "RPBE-D3": -0.29, "HSE06-D3": -0.35, "ωB97M-V": -0.29}, {"member": "fluorinated α-Al₂O₃(0001), with 15.3 bridging F per nm²", "note": "0.7 per nm²; no bond to the surface; its class is unchecked against measurements", "r²SCAN+rVV10": -0.32, "rev-vdW-DF2": -0.25, "RPBE-D3": -0.26, "HSE06-D3": -0.31, "ωB97M-V": -0.31}, {"member": "α-cristobalite SiO₂(101) with 4.9 F per nm²", "note": "0.6 per nm²; hydrogen-bonded; its class is unchecked against measurements", "r²SCAN+rVV10": -0.55, "rev-vdW-DF2": -0.44, "RPBE-D3": -0.4, "HSE06-D3": -0.5, "ωB97M-V": -0.55}, {"member": "fluorinated anatase TiO₂(101), with 5.2 terminal F and 5.2 bridging F per nm²", "note": "0.9 per nm²; O bonded to the surface's Ti at 2.14 Å, hydrogen-bonded; its class is unchecked against measurements", "r²SCAN+rVV10": -0.72, "rev-vdW-DF2": -0.52, "RPBE-D3": -0.29, "HSE06-D3": -0.57, "ωB97M-V": -0.63}, {"member": "fluorinated wurtzite ZnO(10-10), with 11.9 F per nm²", "note": "0.7 per nm²; O bonded to the surface's Zn at 2.12 Å, hydrogen-bonded, reaching below the outermost atoms; counted from a metastable form of the clean slab; its class is unchecked against measurements", "r²SCAN+rVV10": -1.43, "rev-vdW-DF2": -1.05, "RPBE-D3": -0.85, "HSE06-D3": -1.16, "ωB97M-V": -1.28}, {"member": "fluorinated β-Ga₂O₃(010), with 2.9 terminal F and 8.7 bridging F per nm²", "note": "0.7 per nm²; O bonded to the surface's Ga at 1.97 Å, hydrogen-bonded; counted from a metastable form of the clean slab; its class is unchecked against measurements", "r²SCAN+rVV10": -1.89, "rev-vdW-DF2": -1.61, "RPBE-D3": -1.35, "HSE06-D3": -1.71, "ωB97M-V": -1.85}, {"member": "fluorinated rutile GeO₂(110), with 5.6 terminal F and 5.6 bridging F per nm²", "note": "0.9 per nm²; hydrogen-bonded; the search also met a lower product of a reaction, at -0.89 eV in r²SCAN+rVV10; its class is unchecked against measurements", "r²SCAN+rVV10": -0.5, "rev-vdW-DF2": -0.42, "RPBE-D3": -0.36, "HSE06-D3": -0.45, "ωB97M-V": -0.48}, {"member": "fluorinated bixbyite Y₂O₃(111), with 3.1 bridging F per nm²", "note": "0.5 per nm²; O bonded to the surface's Y at 2.39 Å, hydrogen-bonded; the search also met a lower product of a reaction, at -2.71 eV in r²SCAN+rVV10; its class is unchecked against measurements", "r²SCAN+rVV10": -1.39, "rev-vdW-DF2": -1.29, "RPBE-D3": -1.19, "HSE06-D3": -1.47, "ωB97M-V": -1.37}, {"member": "fluorinated monoclinic ZrO₂(-111), with 18.0 F per nm²", "note": "0.8 per nm²; O bonded to the surface's Zr at 2.20 Å, hydrogen-bonded, with 1 Zr–F bond of the slab opened; counted from a metastable form of the clean slab; its class is unchecked against measurements", "r²SCAN+rVV10": -1.44, "rev-vdW-DF2": -1.23, "RPBE-D3": -0.92, "HSE06-D3": -1.46, "ωB97M-V": -1.46}, {"member": "fluorinated bixbyite In₂O₃(111), with 3.4 bridging F per nm²", "note": "0.6 per nm²; O bonded to the surface's In at 2.20 Å, hydrogen-bonded; its class is unchecked against measurements", "r²SCAN+rVV10": -1.59, "rev-vdW-DF2": -1.36, "RPBE-D3": -1.16, "HSE06-D3": -1.52, "ωB97M-V": -1.49}, {"member": "fluorinated rutile SnO₂(110), with 4.7 terminal F and 4.7 bridging F per nm²", "note": "0.8 per nm²; O bonded to the surface's Sn at 2.17 Å, hydrogen-bonded; its class is unchecked against measurements", "r²SCAN+rVV10": -0.97, "rev-vdW-DF2": -0.74, "RPBE-D3": -0.44, "HSE06-D3": -0.83, "ωB97M-V": -0.95}, {"member": "fluorinated hexagonal La₂O₃(0001), with 15.0 F per nm²", "note": "0.8 per nm²; O bonded to the surface's La at 2.52 Å, hydrogen-bonded; counted from a metastable form of the clean slab; its class is unchecked against measurements", "r²SCAN+rVV10": -1.13, "rev-vdW-DF2": -1.01, "RPBE-D3": -0.87, "HSE06-D3": -1.11, "ωB97M-V": -1.11}, {"member": "fluorinated monoclinic HfO₂(-111), with 18.3 F per nm²", "note": "0.8 per nm²; O bonded to the surface's Hf at 2.16 Å, hydrogen-bonded, with 1 Hf–F bond of the slab opened; counted from a metastable form of the clean slab; its class is unchecked against measurements", "r²SCAN+rVV10": -1.51, "rev-vdW-DF2": -1.26, "RPBE-D3": -0.94, "HSE06-D3": -1.5, "ωB97M-V": -1.51}], "agreement": {"margin": 0.05, "all methods": {"on_each_member's_sign": {"agree": 13, "disagree": 0}, "on_each_pair's_order": {"agree": 61, "disagree": 4, "too_close_to_tell": 13}}, "rev-vdW-DF2 against r²SCAN+rVV10": {"on_each_member's_sign": {"agree": 13, "disagree": 0}, "on_each_pair's_order": {"agree": 70, "disagree": 0, "too_close_to_tell": 8}, "mean_difference": 0.179, "mean_absolute_difference_as_percent_of_the_mean_size": 17.0, "mean_absolute_difference_in_changes_between_members_as_percent_of_their_mean_size": 17.6}, "RPBE-D3 against r²SCAN+rVV10": {"on_each_member's_sign": {"agree": 13, "disagree": 0}, "on_each_pair's_order": {"agree": 63, "disagree": 3, "too_close_to_tell": 12}, "mean_difference": 0.34, "mean_absolute_difference_as_percent_of_the_mean_size": 32.2, "mean_absolute_difference_in_changes_between_members_as_percent_of_their_mean_size": 39.0}, "HSE06-D3 against r²SCAN+rVV10": {"on_each_member's_sign": {"agree": 13, "disagree": 0}, "on_each_pair's_order": {"agree": 68, "disagree": 0, "too_close_to_tell": 10}, "mean_difference": 0.0615, "mean_absolute_difference_as_percent_of_the_mean_size": 8.0, "mean_absolute_difference_in_changes_between_members_as_percent_of_their_mean_size": 18.3}, "ωB97M-V against r²SCAN+rVV10": {"on_each_member's_sign": {"agree": 13, "disagree": 0}, "on_each_pair's_order": {"agree": 70, "disagree": 0, "too_close_to_tell": 8}, "mean_difference": 0.0354, "mean_absolute_difference_as_percent_of_the_mean_size": 3.6, "mean_absolute_difference_in_changes_between_members_as_percent_of_their_mean_size": 8.1}}}]}